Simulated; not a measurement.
{"formula": "Cs2AgInAt6", "space_group": "Fm-3m", "property": "Bader charges", "method": {"name": "r²SCAN+rVV10, with Bader's analysis of the density", "program": "our DFT code", "known_error": "In our tests on over 100 crystals, our DFT code's and VASP's mean charges of an element differed by 0.01 e in the median, and by about 0.3 e at most, in perchlorates, where our DFT code's match a calculation with all the electrons."}, "notes": ["A Bader charge is not an oxidation state: in a salt it's usually smaller, and in an alloy it also counts how the atoms share the space.", "Our own script averages the atoms' charges, and gives any maximum of the density on a bond between two like atoms of a non-metal or metalloid to those atoms.", "Electrons between the atoms, as in an electride, count as an atom's unless the density has a maximum there.", "The values leave out spin–orbit coupling.", "The remaining notes are on the crystal's structure and ground state.", "Nearly all the compounds of At from which the hull is built are copies of like elements' compounds, so a missing competing phase is likelier than usual.", "Spin–orbit coupling, left out unless a result names it, is strong in At. In our r²SCAN tests it raised four astatides' formation energies by 0.2 eV per At atom, lowered KAtF₄'s by as much, and narrowed the astatides' gaps by up to 0.9 eV."], "caution": "The crystal's structure or ground state is in some doubt; see the notes after the results.", "structure": {"cell": {"a": 12.105}, "sites": [["Cs", "8c", 0.25, 0.25, 0.25], ["Ag", "4a", 0, 0, 0], ["In", "4b", 0.5, 0.5, 0.5], ["At", "24e", 0.2498, 0, 0]], "relaxed_in": "r²SCAN+rVV10", "starting_structure": "a guess, made by putting other elements into another crystal's structure, with its cell estimated from like compounds, by learned potentials and a fit to DFT's volumes"}, "values": {"mean_charges_e": {"Cs": 0.84, "Ag": 0.3, "In": 0.95, "At": -0.49}, "mean_basin_volumes_Å3": {"Cs": 43.0, "Ag": 20.8, "In": 20.1, "At": 52.8}}, "ground_state": {"method": "r²SCAN+rVV10", "program": "our DFT code", "energy_above_hull_meV_per_atom": 30, "magnetic_order": "none"}, "notes_on_the_results": {"notes": ["The remaining notes are on the crystal's structure and ground state.", "The ground state's bands, in r²SCAN+rVV10, touch or overlap only slightly, and that functional can close a real gap.", "Spin–orbit coupling takes the ground state's density of states at the Fermi level from 0.16 to 0.09 per eV per atom."]}, "run_times": {"this_property": ["Our DFT code, r²SCAN+rVV10 single point with Bader charges (10 atoms, 6×6×6 k-mesh): 42 s on 4 vCPUs (Intel Xeon)."]}}